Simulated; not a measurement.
{"series": "Core-level shifts of Al in anatase TiO₂", "what_changes": "its site, its partner and the charge", "about": "These values are gathered from the members' own records, and the series may have further members that aren't given here. A pair of members is compared in the methods that have both. The methods disagree on it if two put it in opposite orders, each by more than any stated margin, and it's otherwise too close to tell if one is within that margin. Signs are counted likewise. A percentage is null where the mean size is within the margin. Agreement between methods doesn't show that they're right.", "quantities": [{"quantity": "its Al 2p shift, against the line of Al_Ti(-1) in the same crystal, in eV", "methods_and_checks": ["Each is a ΔSCF shift in VASP, with a whole core hole, on r²SCAN's structure in a cell of 162 sites, and is positive for a higher binding energy. A small v is a vacancy. This method missed its lab check: r²SCAN's shifts of hosts' atoms were a mean 56% off those measured for the same bonds at surfaces, at interfaces and in films, mostly too large at charged defects and too small at neutral ones, and its shifts of guests were 89% off. That of Si–H in silicon had the wrong sign, and no metal's line was checked. In our tests on a few gas molecules, the frozen core of this PAW file for Al put two Al 2p shifts a mean 0.15 eV (12%) off all-electron ΔSCF's in PySCF."], "members": [{"member": "Al_Ti–F_O(0)", "note": "The Al has 5 O at 1.85 to 1.90 Å and 1 F at 1.91 Å.", "r²SCAN": 0.24, "HSE06": 0.26, "PBEsol": 0.22}, {"member": "Al_Ti–H_i(0)", "note": "The Al has 6 O at 1.85 to 1.96 Å.", "r²SCAN": 0.1, "HSE06": 0.11, "PBEsol": 0.08}, {"member": "Al_Ti–Y_Ti(-2)", "note": "The Al has 6 O at 1.85 to 1.94 Å.", "r²SCAN": -0.19, "HSE06": -0.21, "PBEsol": -0.17}, {"member": "Al_Ti–Y_Ti(0)", "note": "The Al has 6 O at 1.80 to 2.02 Å.", "r²SCAN": 0.37, "HSE06": 0.4, "PBEsol": 0.35}, {"member": "Al_Ti–v_O(+1)", "note": "The Al has 5 O at 1.77 to 1.86 Å. In r²SCAN an atom of Al_Ti–v_O(+1) moved 0.47 Å from the start, which was HSE06's shape, so the two functionals may differ on its structure.", "r²SCAN": 0.06, "HSE06": 0.09, "PBEsol": 0.07}], "agreement": {"margin": 0.1, "all methods": {"on_each_member's_sign": {"agree": 3, "disagree": 0, "too_close_to_tell": 2}, "on_each_pair's_order": {"agree": 9, "disagree": 0, "too_close_to_tell": 1}}, "HSE06 against r²SCAN": {"on_each_member's_sign": {"agree": 3, "disagree": 0, "too_close_to_tell": 2}, "on_each_pair's_order": {"agree": 9, "disagree": 0, "too_close_to_tell": 1}, "mean_difference": 0.014, "mean_absolute_difference_as_percent_of_the_mean_size": 11.5, "mean_absolute_difference_in_changes_between_members_as_percent_of_their_mean_size": 9.2}, "PBEsol against r²SCAN": {"on_each_member's_sign": {"agree": 3, "disagree": 0, "too_close_to_tell": 2}, "on_each_pair's_order": {"agree": 9, "disagree": 0, "too_close_to_tell": 1}, "mean_difference": -0.006, "mean_absolute_difference_as_percent_of_the_mean_size": 9.4, "mean_absolute_difference_in_changes_between_members_as_percent_of_their_mean_size": 8.5}}}]}